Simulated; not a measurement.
{"reaction": "HfH2F2 + AlH3 → HfH3F + AlH2F", "what": "Exchange of ligands in the gas: F on Hf changes places with H on the Al of AlH3.", "about": "One reaction of two uncharged molecules in the gas. The first is a precursor for atomic layer or chemical vapour deposition, a fragment of one or the product of its earlier exchanges, and the other a co-reactant, etchant, by-product or radical that it may meet. Such reactions run where doses overlap, and are only analogues of those on a surface. The reaction was listed by rule, so the same pair may react faster in another way, and its molecules may never have been made. Each is taken as a monomer, though some, such as BH3 and many of Al's, dimerise. Formulas show which atoms are joined, and no multiple bonds.", "method": {"program": "PySCF 2.15.1, in Gaussian basis sets with density fitting. Elements beyond Kr have scalar-relativistic core potentials, and lighter ones no relativity.", "search": "The learned potential OrbMol-v2 searched each molecule's shapes, conformers and spins. It sought the path from random guesses with the bonds half made, and by drawing the free molecules together, and followed each saddle down on both sides. Isomers of one complex are taken to interconvert freely.", "structures": "The lowest few forms of each molecule and the lowest path's saddles were relaxed in ωB97X-D3(BJ), in def2-TZVP with def2-SVP on C and H. So were that path's intermediates, and the reactants' complex and the deepest one where the potential binds them by over 34 kJ/mol, in one whole spin. That functional also gave the harmonic vibrations (by finite differences), the dipoles, the Mayer bond orders and the Hirshfeld charges, whose free atoms are spherical, spin-restricted Hartree–Fock ones.", "energies": "Single points on those structures in def2-TZVPD, with no counterpoise correction. ωB97M-V is the main method, and each molecule has the spin that is lowest in it. Open shells are unrestricted, and so is a singlet saddle, pair's complex or molecule with a partly filled d shell, where ωB97X-D3(BJ) finds that lower. Those states were tested for stability only in that functional, from which the others start. The d⁰ molecules of Cr, Ru and Os were tested too, unless a doubt says otherwise, but are taken as open shells only where all four functionals prefer that by 8 kJ/mol or more, since exact exchange favours it. Other singlet molecules are restricted and untested. r²SCAN has no exact exchange, and usually puts barriers too low. Spin–orbit coupling is left out, but for the levels of free O, OH and halogen atoms, which are from separate first-order PBE0 runs in our DFT code.", "CCSD(T)": "On restricted Hartree–Fock orbitals with a frozen core, in def2-TZVPP, plus MP2's change on going to def2-QZVPP. It isn't extrapolated to a complete basis. Transition metals' outer s and p shells, and the d shells of Ga to Br and In to I, are correlated in these valence bases with no counterpoise correction, which overbinds their saddles and complexes (by up to 26 kJ/mol, or 39%, in a few tests in MP2).", "thermal_terms": "Ideal gases at 1 bar, of rigid rotors with unscaled harmonic vibrations, each in one conformer. The entropy of modes under about 100 cm⁻¹ is damped by Grimme's formula. All the methods share these terms.", "rates": "Transition-state theory from the free reactants over each saddle, with Eckart's tunnelling. That is in series with their meeting, as hard spheres 5 Å across, and with the products' parting, by detailed balance with such a meeting (or for a single product, with its falling apart at kT/h). They're forward rates, in the limit of high pressure, with any complex in a steady state. An error of 10 kJ/mol changes one eightfold at 300 °C. The shared entropies' error can be tenfold too, and isn't in the spread."}, "known_errors": ["Against measurements on small molecules, ωB97M-V missed three of our five marks. Its reaction enthalpies are off by 7 kJ/mol on average (8%) in 27 cases with no transition metal, which passed, and by 20 (24%) in 14 with one, which missed. Its 16 rates of abstraction are off threefold on average, which passed. Its 12 other rates are off twentyfold, and their changes between like cases by 106%, which missed. The worst are its only two of transition metals: Ti(NMe2)4 with NH3 is ten million times too slow, for no known reason, and Fe(CO)4 with H2, which changes spin, 20,000 times too fast. Its 20 activation energies are off by 7 kJ/mol (42%), which missed. In that order CCSD(T), which lacks that Ti case, is off by 6%, 16%, elevenfold, eightfold and 21%. Four more cases have no calculated rate. Nearly all the rates are of silanes and germanes, and none is of Mo, W, Ru, Rh or Ir, nor of an exchange between centres, a silylation, an addition to an oxo or a transfer of O.", "In 47 random cases with a rate, most of them small, a separate search from other random starts gave one over ten times higher in 1 (2%), by 300,000 times, and over ten times lower in 2.", "DFT refines only the potential's lowest saddle for a stage, unless that fails. "], "molecules": {"HfH2F2": {"spin": "singlet", "reacting_bonds": ["Hf–F 1.89 Å, order 1.01"], "charges_e": ["Hf +0.87"], "dipole_D": 0.32, "symmetry_number": 2}, "AlH3": {"spin": "singlet", "reacting_bonds": ["Al–H 1.59 Å, order 0.95"], "charges_e": ["Al +0.49"], "dipole_D": 0.0, "symmetry_number": 6}, "HfH3F": {"spin": "singlet", "reacting_bonds": ["Hf–H 1.85 Å, order 0.96"], "charges_e": ["Hf +0.81"], "dipole_D": 0.53, "symmetry_number": 3}, "AlH2F": {"spin": "singlet", "reacting_bonds": ["Al–F 1.66 Å, order 1.08"], "charges_e": ["Al +0.61"], "dipole_D": 1.37, "symmetry_number": 2}}, "reaction_enthalpy_at_298_K_kJ_mol": {"ωB97M-V": 53.8, "PW6B95-D3(BJ)": 55.0, "PBE0-D3(BJ)": 57.1, "r²SCAN-D4": 58.8, "CCSD(T)": 54.4, "range": "5.0 kJ/mol, 9% of their mean size", "signs": "agree"}, "of_which_zero_point_kJ_mol": 0.9, "reaction_entropy_at_298_K_J_mol_K": 7.5, "ωB97M-V_reaction_free_energy_at_1_bar_kJ_mol": {"100 °C": 51.0, "200 °C": 50.2, "300 °C": 49.4, "400 °C": 48.7}, "paths": [{"whole_spin": "singlet", "tries": 64, "path": "The lowest found. A lower one may exist.", "stages": [{"no_barrier": "On the potential the free reactants can fall together into the products' complex with no barrier. ωB97X-D3(BJ) single points at 19 places on that approach, from +0 to -136 kJ/mol over those molecules in their lowest spins, show none over 4 kJ/mol, though one between two of them wouldn't show, and that functional and basis tend to bind more than ωB97M-V does."}], "lowest_complexes_found": [{"what": "the reactants' complex", "enthalpy_over_the_free_reactants_at_298_K_kJ_mol": {"ωB97M-V": -150.1, "PW6B95-D3(BJ)": -163.2, "PBE0-D3(BJ)": -161.8, "r²SCAN-D4": -165.0, "range": "14.9 kJ/mol, 9% of their mean size", "signs": "agree"}, "entropy_at_298_K_J_mol_K": -145.2, "parting": ["Hf–F 1.91 Å, order 1.02", "Al–H 1.70 Å, order 0.55"], "forming": ["Hf–H 2.06 Å, order 0.40", "Al–F 3.94 Å, order 0.00"], "other_bonds_between_the_two": ["Hf–Al 2.66 Å, order 0.50", "Hf–H 2.19 Å, order 0.28", "H–Al 1.65 Å, order 0.66"], "charge_on_the_first_reactants_atoms_e": -0.1}]}], "rates": {"no_saddle": "The methods enter only by the reaction's free energy, so their agreement says nothing of the rate's error.", "°C": [100, 200, 300, 400], "log10_rate_constant_cm3_per_molecule_and_s": {"ωB97M-V": [-16.6, -14.9, -13.9, -13.1], "PW6B95-D3(BJ)": [-16.8, -15.1, -14.0, -13.2], "PBE0-D3(BJ)": [-17.0, -15.3, -14.2, -13.4], "r²SCAN-D4": [-17.3, -15.5, -14.3, -13.5], "CCSD(T)": [-16.7, -15.0, -13.9, -13.1], "range": [0.7, 0.6, 0.4, 0.4]}, "ωB97M-V_log10_chance_per_collision": [-7.2, -5.6, -4.6, -3.9], "ωB97M-V_limited_at_300_°C_by": "the products' parting, so this is only a ceiling, and the need to line up can make the real rate far lower"}, "doubts": ["Some of these results are doubtful; see the notes after them."], "notes_on_the_results": {"doubts": ["At 100 °C and 1 bar a complex's free energy in ωB97M-V is 96 kJ/mol under both the free reactants' and the products'. So once collisions have cooled it the pair can be held there, and the products may come far more slowly than this rate, which counts only free reactants."]}, "run_times": ["search over shapes, conformers and spins, with the learned potential OrbMol-v2, 4 runs (4 to 5 atoms): 10 to 17 s each on 4 vCPUs (AMD EPYC, Intel Xeon).", "ωB97X-D3(BJ) relaxations and vibrations, and single points in four functionals, in PySCF, 4 runs (4 to 5 atoms): 15 to 121 s each on 4 vCPUs (AMD EPYC, Intel Xeon).", "search for a reaction's path, with the learned potential OrbMol-v2 (9 atoms): 178 s on 16 vCPUs (AMD EPYC).", "ωB97X-D3(BJ) single points along a path, in PySCF (9 atoms): 102 s on 8 vCPUs (Intel Xeon).", "ωB97X-D3(BJ) relaxation of a complex, its vibrations, and single points in four functionals, in PySCF (9 atoms): 306 s on 8 vCPUs (Intel Xeon).", "CCSD(T) in a triple-zeta basis, and MP2 in that and a quadruple-zeta one, in PySCF, 4 runs (4 to 5 atoms): 7 to 110 s each on 4 vCPUs (AMD EPYC, Intel Xeon)."]}